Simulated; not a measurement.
{"subject": "Diffusion of N as an interstitial along the coincidence interface of tetragonal WSi2(110) with N-terminated TiN(111)", "series": ["Interstitials diffusing along the coincidence interface of tetragonal WSi2(110) with N-terminated TiN(111), in which the moving element changes", "Diffusion of N as an interstitial along interfaces of WSi2 (C11b), in which the liner or cap changes"], "method": "Plane-wave PAW r²SCAN, at a cutoff of 510 eV, with no spin–orbit coupling, zero-point energy, tunnelling or entropy. The periodic cell has 141 sites and one defect, 9.0 Å from its images. Its size is fixed, as are the atoms at its second interface, 14.3 Å away through the WSi2 and 9.5 Å on the other side. The perfect crystal's cell has 81 sites, and meshes that are about as dense. The perfect crystal's lowest form was also relaxed in r²SCAN in a cell of 432 sites. That changes its lowest energy by -0.07 eV in r²SCAN, -0.06 eV in PBEsol and -0.06 eV in RPBE, and the segregation energies count from there. The perfect crystal's barriers are still the smaller cell's. A learned potential proposed the defect's forms and the hops between them, some of several atoms at once, from 4.5 Å into the WSi2, where heights are negative, to 1.0 Å beyond the interface. The guest wasn't tried on the sites of the TiN or inside that, where it may lie lower. An optimiser of ours then relaxed on r²SCAN's forces the forms that might be lowest, and the forms and saddles of the lowest routes, aiming at 0.03 eV/Å, on 6 k-points and with a Gaussian smearing of 0.25 eV. Those runs had no spin. For some lesser hop it found only a path that stays under the route's top, and no saddle. Hops in which atoms pass from site to site in a ring round the cell, or that take an antisite about half its width from the rest of the defect, were left out. Each relaxed hop was traced from end to end, in steps that move no atom by more than about 1 Å, so a short one may have no points but its ends and its top. No frequencies were calculated. Each energy is a single point on 35 k-points, with a search for lower electronic states, extrapolated from a smearing of 0.15 eV. There the program solves a few k-points and interpolates to the rest, and the search's trials take a coarser mesh. The other methods are such single points on r²SCAN's deciding structures, on 35 k-points, scaled to their own volume of WSi2: PBEsol (480 eV, lengths × 0.9988) and RPBE (480 eV, lengths × 1.011). Lengths, charges and moments are r²SCAN's. A route is a chain of hops that carries N on without end, at least partly along the named direction, and its migration barrier is its highest point over that defect's lowest form. Each migration barrier counts from the lowest state in its own cell, so where the interface binds the mover it can have a higher one than the crystal and still carry more.", "known_errors": "In random cases without a gap, a second search, twice as hard and on another potential, changed the easiest direction's value by 0.03 eV on average (2% of the mean value), and by over 0.1 eV in 4 of 32, and the other direction's by 0.02 eV on average (1% of the mean value), and by over 0.1 eV in 3 of 32. In tests, mostly of metals' grain boundaries, a new search in a cell of about twice the area changed the easiest direction's value by 0.15 eV on average (8% of the mean value), and by over 0.1 eV in 7 of 12, and the other direction's by 0.13 eV on average (6% of the mean value), and by over 0.1 eV in 3 of 11. One ordered boundary or interface at 0 K isn't a real one, which is more disordered and has many routes. In MoSi2 and WSi2 a defect's energy can converge slowly with the cell's size. So a weak binding's sign may differ at a lower coverage. ", "lab_check": "This sort missed its lab check, of activation energies along wires' interfaces. Differences between liners or caps were off by 0.39 eV, or 128% of their measured size. Real liners and caps are often amorphous, and ours are crystals.", "clean_interface": {"method": "r²SCAN", "surface_cells_of_wire_and_partner": [4, 9], "angle_between_their_shortest_lattice_vectors_deg": 0.2, "wire_strain_percent": 0, "partner_principal_strains_percent": [1.2, 0.4], "wire_thickness_A": 14.3, "partner_thickness_A": 9.5, "wire_atoms_in_a_full_layer": 12, "wire_atoms_added_at_the_interface": 6, "wires_outer_layers": [{"atoms": 6, "spacing_from_the_partners_first_layer_A": 1.13}, {"atoms": 12, "spacing_from_the_partners_first_layer_A": 3.4}], "pairs_across_the_interface": {"Si-N": {"shortest_A": 1.7, "within_2.18_A": {"pairs_per_nm2": 12.7, "mean_A": 1.81}}, "Si-Ti": {"shortest_A": 2.63, "within_3.25_A": {"pairs_per_nm2": 14.1, "mean_A": 2.88}}, "W-N": {"shortest_A": 2.03, "within_2.8_A": {"pairs_per_nm2": 8.5, "mean_A": 2.15}}, "W-Ti": {"shortest_A": 2.76, "within_3.86_A": {"pairs_per_nm2": 8.5, "mean_A": 2.94}}}, "work_of_parting_one_layer_within_the_wire_J_m2": 4.5, "found_by": "learned potentials' searches over translations and the number of the wire's formula units, with the lowest forms relaxed in r²SCAN. The orientation and termination were chosen, and the interface was kept sharp."}, "in_the_perfect_crystal": [{"defect": "N as an interstitial", "searched": {"PET-MAD": {"starts": 34, "forms": 4, "paths": 74}, "r²SCAN": {"forms": 3, "paths": 3}}, "forms": [{"form": "A", "N": {"neighbours_A": {"Si": [1.76, 1.76], "W": [2.04, 2.04]}, "next_atom_beyond_those_A": 2.51, "Voronoi_volume_A3": 8.5, "Bader_charge_e": -2.2}, "over_the_lowest_form_eV": {"r²SCAN": 0.0}}, {"form": "B", "N": {"neighbours_A": {"Si": [1.72, 1.72], "W": [1.98]}, "next_atom_beyond_those_A": 2.37, "Voronoi_volume_A3": 9.6, "Bader_charge_e": -2.15}, "over_the_lowest_form_eV": {"r²SCAN": 0.58}}, {"form": "C", "N": {"neighbours_A": {"Si": [1.73, 1.73], "W": [2.02, 2.03]}, "next_atom_beyond_those_A": 2.78, "Voronoi_volume_A3": 9.3, "Bader_charge_e": -2.15}, "over_the_lowest_form_eV": {"r²SCAN": 0.6}}], "main_hops": [{"hop": 1, "between_forms": ["B", "C"], "atoms_that_move_A": [["N", 0.56]], "N_at_the_top": {"neighbours_A": {"Si": [1.72, 1.72], "W": [1.98, 2.17]}, "next_atom_beyond_those_A": 2.71, "Voronoi_volume_A3": 9.6, "Bader_charge_e": -2.14}, "top_over_its_two_ends_eV": {"r²SCAN": [0.06, 0.04]}, "top_over_the_lowest_form_eV": {"r²SCAN": 0.64}}, {"hop": 2, "between_forms": ["B", "B"], "atoms_that_move_A": [["N", 0.85]], "N_at_the_top": {"neighbours_A": {"Si": [1.72, 1.72], "W": [1.98, 2.18]}, "next_atom_beyond_those_A": 2.69, "Voronoi_volume_A3": 9.6, "Bader_charge_e": -2.14}, "top_over_its_two_ends_eV": {"r²SCAN": [0.06, 0.06]}, "top_over_the_lowest_form_eV": {"r²SCAN": 0.64}}, {"hop": 3, "between_forms": ["C", "A"], "atoms_that_move_A": [["N", 1.19]], "N_at_the_top": {"neighbours_A": {"Si": [1.74, 1.96], "W": [1.97, 1.97]}, "next_atom_beyond_those_A": 2.37, "Voronoi_volume_A3": 8.9, "Bader_charge_e": -2.04}, "top_over_its_two_ends_eV": {"r²SCAN": [0.28, 0.89]}, "top_over_the_lowest_form_eV": {"r²SCAN": 0.89}}], "lowest_route_in_any_direction": {"hops_in_a_repeat": 5, "repeat_A": 3.21, "highest_hop": 3, "migration_barrier_eV": {"r²SCAN": 0.89, "PBEsol": 0.86, "RPBE": 0.81}}}], "at_the_interface": [{"defect": "N as an interstitial", "searched": {"PET-MAD": {"starts": 224, "forms": 100, "paths": 964}, "r²SCAN": {"forms": 27, "paths": 28, "further_tops_looked_at": 29}}, "forms": [{"form": "A", "N": {"height_A": -0.71, "neighbours_A": {"Si": [1.74, 1.74, 1.81]}, "next_atom_beyond_those_A": 2.29, "Voronoi_volume_A3": 10.6, "Bader_charge_e": -2.31}, "atoms_between_sites": ["N", "Si"], "host_atoms_well_off_their_sites": 1, "over_the_lowest_form_eV": {"r²SCAN": 0.0}}, {"form": "B", "N": {"height_A": -0.86, "neighbours_A": {"Si": [1.78, 1.81, 1.88], "W": [2.23]}, "next_atom_beyond_those_A": 2.77, "Voronoi_volume_A3": 11.5, "Bader_charge_e": -2.23}, "over_the_lowest_form_eV": {"r²SCAN": 0.19}}, {"form": "C", "N": {"height_A": -0.94, "neighbours_A": {"Si": [1.77, 1.79, 2.0], "W": [2.22]}, "next_atom_beyond_those_A": 2.76, "Voronoi_volume_A3": 11.4, "Bader_charge_e": -2.14}, "atoms_between_sites": ["N", "Si"], "host_atoms_well_off_their_sites": 1, "over_the_lowest_form_eV": {"r²SCAN": 0.61}}, {"form": "D", "N": {"height_A": -1.29, "neighbours_A": {"Si": [1.72, 1.72]}, "next_atom_beyond_those_A": 2.37, "Voronoi_volume_A3": 13.4, "Bader_charge_e": -2.07}, "over_the_lowest_form_eV": {"r²SCAN": 0.91}}, {"form": "E", "N": {"height_A": -1.26, "neighbours_A": {"Si": [1.75, 1.76]}, "next_atom_beyond_those_A": 2.37, "Voronoi_volume_A3": 11.6, "Bader_charge_e": -2.07}, "over_the_lowest_form_eV": {"r²SCAN": 0.91}}, {"form": "F", "N": {"height_A": -1.04, "neighbours_A": {"Si": [1.7, 1.83, 1.83], "W": [2.1]}, "next_atom_beyond_those_A": 2.69, "Voronoi_volume_A3": 10.1, "Bader_charge_e": -2.35}, "atoms_between_sites": ["N", "Si", "Si"], "host_atoms_well_off_their_sites": 2, "over_the_lowest_form_eV": {"r²SCAN": 1.04}}, {"form": "G", "N": {"height_A": -0.94, "neighbours_A": {"Si": [1.72, 1.88, 1.9], "W": [2.13]}, "next_atom_beyond_those_A": 2.72, "Voronoi_volume_A3": 11.8, "Bader_charge_e": -2.33}, "atoms_between_sites": ["N", "Si", "Si"], "host_atoms_well_off_their_sites": 2, "over_the_lowest_form_eV": {"r²SCAN": 1.07}}, {"form": "H", "N": {"height_A": -0.86, "neighbours_A": {"Si": [1.77, 1.82, 1.99], "W": [2.26]}, "next_atom_beyond_those_A": 2.63, "Voronoi_volume_A3": 11.1, "Bader_charge_e": -2.14}, "atoms_between_sites": ["N", "Si"], "host_atoms_well_off_their_sites": 1, "over_the_lowest_form_eV": {"r²SCAN": 1.28}}, {"form": "I", "N": {"height_A": -1.0, "neighbours_A": {"Si": [1.8, 1.81, 1.88], "W": [2.16]}, "next_atom_beyond_those_A": 2.69, "Voronoi_volume_A3": 10.5, "Bader_charge_e": -2.24}, "atoms_between_sites": ["N", "Si"], "host_atoms_well_off_their_sites": 1, "over_the_lowest_form_eV": {"r²SCAN": 1.4}}, {"form": "J", "N": {"height_A": -1.08, "neighbours_A": {"Si": [1.75, 1.79, 1.83]}, "next_atom_beyond_those_A": 2.44, "Voronoi_volume_A3": 12.4, "Bader_charge_e": -2.23}, "atoms_between_sites": ["N", "Si", "Si"], "host_atoms_well_off_their_sites": 2, "over_the_lowest_form_eV": {"r²SCAN": 1.53}}, {"form": "K", "N": {"height_A": -0.71, "neighbours_A": {"Si": [1.76, 1.91]}, "next_atom_beyond_those_A": 2.15, "Voronoi_volume_A3": 10.2, "Bader_charge_e": -1.94}, "atoms_between_sites": ["N", "Si"], "host_atoms_well_off_their_sites": 1, "over_the_lowest_form_eV": {"r²SCAN": 1.55}}, {"form": "L", "N": {"height_A": -0.9, "neighbours_A": {"Si": [1.78, 1.82, 1.86]}, "next_atom_beyond_those_A": 2.23, "Voronoi_volume_A3": 12.2, "Bader_charge_e": -2.23}, "atoms_between_sites": ["N", "Si"], "host_atoms_well_off_their_sites": 1, "over_the_lowest_form_eV": {"r²SCAN": 1.62}}], "main_hops": [{"hop": 1, "between_forms": ["G", "L"], "atoms_that_move_A": [["Si", 1.22], ["N", 1.2]], "N_at_the_top": {"height_A": -1.02, "neighbours_A": {"Si": [1.75, 1.78, 1.8]}, "next_atom_beyond_those_A": 2.28, "Voronoi_volume_A3": 12.3, "Bader_charge_e": -2.27}, "top_over_its_two_ends_eV": {"r²SCAN": [0.57, 0.03]}, "top_over_the_lowest_form_eV": {"r²SCAN": 1.65}}, {"hop": 2, "between_forms": ["C", "H"], "atoms_that_move_A": [["N", 1.9], ["Si", 1.25]], "N_at_the_top": {"height_A": -0.68, "neighbours_A": {"Si": [1.71, 1.84]}, "next_atom_beyond_those_A": 2.19, "Voronoi_volume_A3": 11.3, "Bader_charge_e": -2.03}, "top_over_its_two_ends_eV": {"r²SCAN": [1.13, 0.46]}, "top_over_the_lowest_form_eV": {"r²SCAN": 1.75}}, {"hop": 3, "between_forms": ["I", "E"], "atoms_that_move_A": [["Si", 1.51]], "Si_at_the_top": {"height_A": -0.1, "neighbours_A": {"N": [1.62]}, "next_atom_beyond_those_A": 2.24, "Voronoi_volume_A3": 18.1, "Bader_charge_e": 1.33}, "top_over_its_two_ends_eV": {"r²SCAN": [0.38, 0.86]}, "top_over_the_lowest_form_eV": {"r²SCAN": 1.77}}, {"hop": 4, "between_forms": ["B", "D"], "atoms_that_move_A": [["N", 2.17]], "N_at_the_top": {"height_A": -0.72, "neighbours_A": {"Si": [1.74, 1.74]}, "next_atom_beyond_those_A": 2.24, "Voronoi_volume_A3": 12.2, "Bader_charge_e": -2.04}, "top_over_its_two_ends_eV": {"r²SCAN": [1.6, 0.87]}, "top_over_the_lowest_form_eV": {"r²SCAN": 1.78}}, {"hop": 5, "between_forms": ["J", "A"], "atoms_that_move_A": [["Si", 1.64], ["N", 1.1]], "N_at_the_top": {"height_A": -0.84, "neighbours_A": {"Si": [1.75, 1.93, 1.99, 2.16], "W": [2.19]}, "next_atom_beyond_those_A": 2.71, "Voronoi_volume_A3": 10.9, "Bader_charge_e": -2.27}, "top_over_its_two_ends_eV": {"r²SCAN": [0.26, 1.79]}, "top_over_the_lowest_form_eV": {"r²SCAN": 1.79}}, {"hop": 6, "between_forms": ["L", "F"], "atoms_that_move_A": [["N", 1.42]], "N_at_the_top": {"height_A": -0.86, "neighbours_A": {"Si": [1.68, 1.75]}, "next_atom_beyond_those_A": 2.09, "Voronoi_volume_A3": 12.3, "Bader_charge_e": -2.15}, "top_over_its_two_ends_eV": {"r²SCAN": [0.2, 0.77]}, "top_over_the_lowest_form_eV": {"r²SCAN": 1.82}}, {"hop": 7, "between_forms": ["I", "K"], "atoms_that_move_A": [["N", 1.08]], "N_at_the_top": {"height_A": -0.82, "neighbours_A": {"Si": [1.74, 1.84]}, "next_atom_beyond_those_A": 2.11, "Voronoi_volume_A3": 10.9, "Bader_charge_e": -1.95}, "top_over_its_two_ends_eV": {"r²SCAN": [0.84, 0.68]}, "top_over_the_lowest_form_eV": {"r²SCAN": 2.24}}], "lowest_route_along_[-111]": {"hops_in_a_repeat": 10, "repeat_A": {"[-111]": 9.03, "the normal to [-111]": 0.0}, "highest_hop": 6, "migration_barrier_eV": {"r²SCAN": 1.82, "PBEsol": 1.69, "RPBE": 1.62}}, "lowest_route_along_the_normal_to_[-111]": {"hops_in_a_repeat": 10, "repeat_A": {"[-111]": 4.46, "the normal to [-111]": 7.85}, "highest_hop": 7, "migration_barrier_eV": {"r²SCAN": 2.24, "PBEsol": 1.96, "RPBE": 2.03}}}], "result": {"in the perfect crystal": {"migration_barrier_eV": {"r²SCAN": 0.89, "PBEsol": 0.86, "RPBE": 0.81}}, "along [-111]": {"migration_barrier_eV": {"r²SCAN": 1.82, "PBEsol": 1.69, "RPBE": 1.62}}, "along the normal to [-111]": {"migration_barrier_eV": {"r²SCAN": 2.24, "PBEsol": 1.96, "RPBE": 2.03}}, "segregation_energy_eV_negative_if_bound": {"r²SCAN": -3.77, "PBEsol": -3.33, "RPBE": -3.29}, "easiest_top_over_the_lowest_state_in_the_perfect_crystal_eV": {"r²SCAN": -1.96, "PBEsol": -1.64, "RPBE": -1.67}, "easiest_direction_less_the_perfect_crystal_eV": {"r²SCAN": 0.93, "PBEsol": 0.84, "RPBE": 0.81}, "agreement": "The methods agree on the sign. In r²SCAN, PBEsol and RPBE the migration barrier is higher along the interface. They span 0.12 eV, or 13% of the largest.", "with_the_segregation_energy_counted": {"about": "That difference plus the segregation energy is the change in the activation energy of the flux that this defect carries, while it's dilute and in equilibrium with the perfect crystal. A strongly bound one soon fills its sites, and then gains less. Another defect may carry more.", "easiest_direction_less_the_perfect_crystal_eV": {"r²SCAN": -2.84, "PBEsol": -2.5, "RPBE": -2.49}, "agreement": "The methods agree on the sign. In r²SCAN, PBEsol and RPBE that flux has a lower activation energy along the interface. They span 0.35 eV, or 12% of the largest."}, "log10_rates": {"about": "The common logarithm of (kT/h) exp(−E/kT), per second, with that migration barrier as E. The prefactor is assumed, and entropies and correlation are left out, so it may be off by a few powers of ten. It's for a defect that is already there.", "at_100_C": {"easiest direction": {"r²SCAN": -11.7, "PBEsol": -9.9, "RPBE": -9.0, "spread": 2.7}, "perfect crystal": {"r²SCAN": 0.9, "PBEsol": 1.3, "RPBE": 2.0, "spread": 1.1}}, "at_400_C": {"easiest direction": {"r²SCAN": -0.5, "PBEsol": 0.5, "RPBE": 1.0, "spread": 1.5}, "perfect crystal": {"r²SCAN": 6.5, "PBEsol": 6.7, "RPBE": 7.1, "spread": 0.6}}}}, "structures": {"of": "N as an interstitial, at the interface, relaxed in r²SCAN", "cell_A": [[9.0291, 0.0, 0.0], [4.4596, 7.8509, 0.0], [0.211, 0.8546, 23.8092]], "interface_at_z_A": 11.9, "symbols": "W Si Si W Si Si W Si Si W Si Si Ti Ti Ti Ti Ti Ti Ti Ti Ti N N N N N N N N N W Si Si W Si Si W Si Si W Si Si W Si Si W Si Si W Si Si W Si Si W Si Si W Si Si W Si Si W Si Si W Si Si W Si Si W Si Si W Si Si W Si Si W Si Si W Si Si W Si Si N N N N N N N N N Ti Ti Ti Ti Ti Ti Ti Ti Ti N N N N N N N N N Ti Ti Ti Ti Ti Ti Ti Ti Ti N N N N N N N N N W Si Si W Si Si N", "lowest_form_A": [[5.16, 8.27, 22.36], [2.98, 1.75, 22.56], [9.95, 3.0, 22.07], [9.8, 8.27, 22.39], [7.52, 1.8, 22.16], [5.14, 3.01, 22.13], [2.99, 4.46, 22.41], [5.26, 5.67, 22.16], [12.0, 7.0, 22.52], [7.52, 4.4, 22.0], [9.71, 5.66, 22.11], [7.5, 7.18, 22.07], [7.49, 6.1, 19.29], [4.54, 0.87, 19.38], [6.02, 3.5, 19.3], [10.52, 6.14, 19.3], [7.53, 0.86, 19.29], [9.01, 3.5, 19.26], [4.46, 6.13, 19.27], [1.49, 0.87, 19.35], [3.0, 3.52, 19.43], [8.99, 5.24, 20.44], [10.48, 7.89, 20.37], [7.53, 2.65, 20.51], [3.0, 5.22, 20.35], [4.51, 7.88, 20.36], [1.38, 2.68, 20.33], [6.01, 5.26, 20.5], [7.47, 7.74, 20.33], [4.6, 2.68, 20.39], [6.15, 5.47, 0.73], [8.41, 6.76, 0.74], [1.66, 0.24, 0.81], [10.65, 5.47, 0.81], [3.9, 6.8, 0.79], [6.18, 0.26, 0.75], [3.94, 1.56, 0.8], [6.19, 2.88, 0.67], [3.91, 4.16, 0.75], [8.43, 1.56, 0.73], [10.67, 2.88, 0.74], [8.39, 4.15, 0.6], [7.3, 3.51, 3.0], [9.54, 4.82, 3.01], [7.27, 6.11, 2.99], [2.78, 3.5, 3.03], [5.05, 4.82, 2.99], [11.77, 6.11, 3.02], [9.52, 7.44, 3.03], [7.33, 0.91, 2.99], [5.05, 2.2, 3.02], [5.01, 7.43, 3.03], [2.82, 0.9, 3.02], [9.55, 2.2, 3.0], [8.45, 1.54, 5.28], [1.67, 2.85, 5.28], [8.42, 4.15, 5.28], [3.94, 1.55, 5.29], [6.19, 2.86, 5.27], [3.9, 4.15, 5.28], [10.67, 5.46, 5.28], [3.9, 6.78, 5.28], [6.19, 0.23, 5.28], [6.16, 5.47, 5.28], [8.43, 6.78, 5.27], [1.68, 0.23, 5.28], [5.01, 7.44, 7.54], [2.84, 0.9, 7.54], [9.57, 2.19, 7.57], [9.54, 7.42, 7.55], [7.33, 0.88, 7.56], [5.07, 2.19, 7.57], [2.78, 3.5, 7.57], [5.05, 4.8, 7.53], [11.77, 6.08, 7.53], [7.32, 3.48, 7.53], [9.56, 4.8, 7.6], [7.31, 6.12, 7.5], [6.15, 5.49, 9.64], [8.39, 6.78, 9.86], [6.23, 8.11, 9.68], [10.63, 5.47, 9.88], [3.8, 6.75, 9.74], [10.66, 8.09, 9.82], [3.97, 1.52, 9.83], [6.23, 2.84, 9.84], [3.96, 4.11, 9.81], [8.48, 1.55, 9.79], [1.72, 2.82, 9.96], [8.32, 4.23, 9.84], [4.47, 2.46, 13.23], [5.98, 5.25, 13.35], [7.56, 7.94, 13.3], [7.63, 2.7, 13.24], [9.11, 5.26, 13.18], [10.24, 7.78, 12.99], [1.52, 2.58, 13.26], [11.82, 5.41, 13.23], [4.46, 7.93, 13.41], [2.94, 1.8, 14.46], [4.43, 4.34, 14.4], [6.07, 7.05, 14.36], [6.18, 1.91, 14.29], [7.53, 4.42, 14.29], [8.94, 6.99, 14.5], [9.08, 1.81, 14.45], [10.54, 4.36, 14.5], [12.04, 6.97, 14.46], [4.52, 0.88, 15.65], [6.01, 3.51, 15.58], [7.47, 6.13, 15.62], [7.51, 0.91, 15.59], [9.0, 3.54, 15.66], [10.51, 6.15, 15.67], [1.52, 0.87, 15.67], [3.02, 3.52, 15.68], [4.46, 6.13, 15.61], [7.47, 7.86, 16.88], [4.49, 2.61, 16.86], [6.01, 5.26, 16.79], [10.5, 7.89, 16.87], [7.51, 2.63, 16.84], [8.98, 5.28, 16.83], [4.45, 7.9, 16.85], [1.54, 2.63, 16.88], [2.95, 5.24, 16.87], [8.99, 6.99, 18.07], [6.02, 1.77, 18.07], [7.48, 4.38, 18.05], [12.0, 7.0, 18.09], [9.02, 1.77, 18.06], [10.51, 4.38, 18.07], [5.98, 6.98, 18.05], [3.02, 1.77, 18.11], [4.51, 4.37, 18.06], [3.01, 3.63, 12.12], [4.34, 0.89, 12.28], [5.22, 4.96, 11.85], [9.19, 3.46, 12.1], [10.42, 6.13, 12.26], [9.07, 0.3, 11.75], [4.84, 6.54, 11.2]], "top_of_the_easiest_route_A": [[5.16, 8.27, 22.36], [2.98, 1.75, 22.56], [9.95, 3.0, 22.07], [9.8, 8.27, 22.39], [7.52, 1.8, 22.16], [5.14, 3.01, 22.13], [2.99, 4.46, 22.41], [5.26, 5.67, 22.16], [12.0, 7.0, 22.52], [7.52, 4.4, 22.0], [9.71, 5.66, 22.11], [7.5, 7.18, 22.07], [7.49, 6.1, 19.29], [4.54, 0.87, 19.38], [6.02, 3.5, 19.3], [10.52, 6.14, 19.3], [7.53, 0.86, 19.29], [9.01, 3.5, 19.26], [4.46, 6.13, 19.27], [1.49, 0.87, 19.35], [3.0, 3.52, 19.43], [8.99, 5.24, 20.44], [10.48, 7.89, 20.37], [7.53, 2.65, 20.51], [3.0, 5.22, 20.35], [4.51, 7.88, 20.36], [1.38, 2.68, 20.33], [6.01, 5.26, 20.5], [7.47, 7.74, 20.33], [4.6, 2.68, 20.39], [6.11, 5.5, 0.72], [8.37, 6.8, 0.73], [1.61, 0.27, 0.81], [10.6, 5.5, 0.8], [3.85, 6.83, 0.78], [6.14, 0.29, 0.74], [3.89, 1.59, 0.8], [6.15, 2.91, 0.65], [3.87, 4.19, 0.75], [8.38, 1.59, 0.72], [10.62, 2.91, 0.73], [8.35, 4.18, 0.59], [7.22, 3.56, 2.99], [9.46, 4.87, 2.99], [7.19, 6.17, 2.98], [2.7, 3.56, 3.01], [4.97, 4.88, 2.98], [11.69, 6.17, 3.0], [9.44, 7.5, 3.01], [7.25, 0.96, 2.97], [4.97, 2.26, 3.01], [4.93, 7.49, 3.01], [2.73, 0.96, 3.01], [9.47, 2.26, 2.98], [8.33, 1.62, 5.25], [1.55, 2.94, 5.26], [8.3, 4.24, 5.25], [3.81, 1.63, 5.26], [6.08, 2.94, 5.24], [3.78, 4.24, 5.26], [10.56, 5.54, 5.26], [3.78, 6.86, 5.27], [6.08, 0.31, 5.25], [6.04, 5.55, 5.25], [8.3, 6.86, 5.24], [1.56, 0.31, 5.27], [4.85, 7.54, 7.52], [2.66, 1.0, 7.53], [9.41, 2.32, 7.53], [9.39, 7.53, 7.48], [7.18, 1.0, 7.51], [4.9, 2.3, 7.53], [2.63, 3.62, 7.57], [4.87, 4.92, 7.48], [11.63, 6.23, 7.56], [7.14, 3.63, 7.48], [9.41, 4.92, 7.54], [7.15, 6.24, 7.49], [6.02, 5.59, 9.6], [8.26, 6.89, 9.77], [5.98, 8.14, 9.79], [10.49, 5.6, 9.86], [3.76, 6.77, 9.9], [10.44, 8.19, 9.68], [3.76, 1.61, 9.77], [6.03, 2.96, 9.79], [3.81, 4.26, 9.83], [8.24, 1.74, 9.66], [1.49, 2.88, 9.91], [8.24, 4.3, 9.78], [4.48, 2.53, 13.2], [6.1, 5.21, 13.3], [7.66, 7.94, 13.28], [7.69, 2.32, 13.12], [9.26, 5.38, 13.24], [10.82, 7.73, 13.02], [1.52, 2.56, 13.29], [11.99, 5.27, 13.22], [4.5, 7.86, 13.53], [2.98, 1.78, 14.53], [4.56, 4.3, 14.26], [6.06, 7.03, 14.31], [6.06, 1.77, 14.44], [7.65, 4.3, 14.3], [9.02, 6.97, 14.47], [9.2, 1.78, 14.52], [10.57, 4.33, 14.52], [12.13, 6.86, 14.58], [4.59, 0.87, 15.64], [6.07, 3.48, 15.56], [7.57, 6.1, 15.58], [7.56, 0.86, 15.66], [9.04, 3.5, 15.67], [10.56, 6.11, 15.7], [1.58, 0.84, 15.69], [3.09, 3.51, 15.66], [4.57, 6.06, 15.62], [7.55, 7.89, 16.86], [4.55, 2.6, 16.86], [6.05, 5.22, 16.77], [10.53, 7.85, 16.89], [7.55, 2.61, 16.84], [9.06, 5.23, 16.83], [4.52, 7.86, 16.89], [1.54, 2.61, 16.89], [3.04, 5.21, 16.89], [9.01, 6.98, 18.07], [6.05, 1.76, 18.07], [7.52, 4.36, 18.06], [12.03, 6.98, 18.1], [9.05, 1.75, 18.07], [10.54, 4.36, 18.08], [6.02, 6.96, 18.04], [3.04, 1.76, 18.11], [4.55, 4.37, 18.06], [2.79, 3.54, 12.04], [3.93, 1.17, 12.13], [6.78, 4.96, 11.75], [9.1, 3.63, 12.07], [10.64, 6.08, 12.28], [7.87, 0.68, 12.5], [8.56, 0.22, 11.05]]}, "notes_on_the_results": {"doubts": ["For N as an interstitial, at the interface: its lowest form also has Si of the clean cell over 0.7 Å from any site, as when the guest pushes an atom aside or takes its place, or the other material flexes."]}, "run_times": ["search for forms and paths on the learned potential PET-MAD (142 atoms): 2,700 s on 16 vCPUs (Intel Xeon).", "r²SCAN relaxations of forms, paths and saddles in the DFT code, 20 runs (142 atoms): 11 to 222 s each on one H100.", "force constants on the learned potential PET-MAD, from which DFT's optimiser starts, 15 runs (142 atoms): 44 to 201 s each on 8 vCPUs (AMD EPYC, Intel Xeon).", "search for forms and paths on the learned potential PET-MAD, 20 runs (82 to 142 atoms): 3 to 2,705 s each on 8 vCPUs (AMD EPYC, Intel Xeon).", "r²SCAN single point, with a search for lower electronic states, in the DFT code, 22 runs (141 to 433 atoms): 36 to 108 s each on one H100.", "PBEsol stresses of the perfect crystal, for its lattice, in the DFT code (3 atoms): 22 s on 16 vCPUs (AMD EPYC).", "PBEsol single point, with a search for lower electronic states, in the DFT code, 6 runs (142 to 433 atoms): 22 to 39 s each on one H100.", "RPBE stresses of the perfect crystal, for its lattice, in the DFT code (3 atoms): 25 s on 16 vCPUs (AMD EPYC).", "RPBE single point, with a search for lower electronic states, in the DFT code, 7 runs (141 to 433 atoms): 22 to 43 s each on one H100.", "PBEsol single point, with a search for lower electronic states, in the DFT code (141 atoms): 24 s on one H200.", "r²SCAN relaxations of forms, paths and saddles in the DFT code, 5 runs (82 atoms): 167 to 611 s each on 8 vCPUs (AMD EPYC, Intel Xeon).", "r²SCAN single point, with a search for lower electronic states, in the DFT code, 8 runs (81 to 82 atoms): 313 to 1,360 s each on 8 vCPUs (AMD EPYC, Intel Xeon).", "PBEsol single point, with a search for lower electronic states, in the DFT code, 4 runs (81 to 82 atoms): 125 to 681 s each on 8 vCPUs (AMD EPYC, Intel Xeon).", "RPBE single point, with a search for lower electronic states, in the DFT code, 4 runs (81 to 82 atoms): 126 to 342 s each on 8 vCPUs (AMD EPYC, Intel Xeon).", "r²SCAN relaxation (82 atoms): 91 s on 8 vCPUs (AMD EPYC).", "r²SCAN relaxation (433 atoms): 19 s on one H100."]}